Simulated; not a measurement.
{"series": "Core-level shifts of the host's atoms around an interstitial guest next to an interstitial H in germanium", "what_changes": "the guest and the charge, and with them at times the shape or the kind of site", "about": "These values are gathered from the members' own records, and the series may have further members that aren't given here. A pair of members is compared in the methods that have both. The methods disagree on it if two put it in opposite orders, each by more than any stated margin, and it's otherwise too close to tell if one is within that margin. Signs are counted likewise. A percentage is null where the mean size is within the margin. Agreement between methods doesn't show that they're right.", "quantities": [{"quantity": "the Ge 2p shift of the defect's own Ge, or else of the one whose bonds it changes most, or if our count of bonds finds none, of the one within 5.5 Å that has the largest initial-state shift, against its own site in the perfect crystal (or, if it's on none, the mean of the sites), in eV", "methods_and_checks": ["Each is a ΔSCF shift in VASP, with a whole core hole, on r²SCAN's structure in a cell of 216 sites, and is positive for a higher binding energy. A small v is a vacancy. This method missed its lab check: r²SCAN's shifts of hosts' atoms were a mean 56% off those measured for the same bonds at surfaces, at interfaces and in films, mostly too large at charged defects and too small at neutral ones, and its shifts of guests were 89% off. That of Si–H in silicon had the wrong sign, and no metal's line was checked. With one k-point, atoms that should be alike beside a deep defect in silicon can differ in their places and shifts, and the most shifted of them is the one given. This host's narrow gap probably gives it the same error."], "members": [{"member": "F_i–H_i(0)", "note": "The Ge is on or near a site of its own, 1.8 Å from the nearest part of the defect, and has 1 H at 1.82 Å, 1 F at 1.90 Å and 3 Ge at 2.44 to 2.45 Å.", "r²SCAN": 0.44, "HSE06": 0.45, "PBEsol": 0.38}, {"member": "H_i–H_i(0)", "note": "The Ge is on or near a site of its own, 4.8 Å from the nearest part of the defect, and has 4 Ge at 2.44 to 2.45 Å. It was chosen for its initial-state shift.", "r²SCAN": -0.03, "HSE06": -0.03, "PBEsol": -0.02}, {"member": "H_i–O_i(+1)", "note": "The Ge is on or near a site of its own, 1.9 Å from the nearest part of the defect, and has 1 O at 1.91 Å and 3 Ge at 2.42 to 2.44 Å.", "r²SCAN": 0.83, "HSE06": 0.87, "PBEsol": 0.72}], "agreement": {"margin": 0.1, "all methods": {"on_each_member's_sign": {"agree": 2, "disagree": 0, "too_close_to_tell": 1}, "on_each_pair's_order": {"agree": 3, "disagree": 0}}, "HSE06 against r²SCAN": {"on_each_member's_sign": {"agree": 2, "disagree": 0, "too_close_to_tell": 1}, "on_each_pair's_order": {"agree": 3, "disagree": 0}, "mean_difference": 0.0167, "mean_absolute_difference_as_percent_of_the_mean_size": 3.8, "mean_absolute_difference_in_changes_between_members_as_percent_of_their_mean_size": 4.7}, "PBEsol against r²SCAN": {"on_each_member's_sign": {"agree": 2, "disagree": 0, "too_close_to_tell": 1}, "on_each_pair's_order": {"agree": 3, "disagree": 0}, "mean_difference": -0.0533, "mean_absolute_difference_as_percent_of_the_mean_size": 13.8, "mean_absolute_difference_in_changes_between_members_as_percent_of_their_mean_size": 14.0}}}]}